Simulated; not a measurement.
{"material": "Pbcm CaNb₂O₄(010) on Pnna SnWO₄(010)", "family": "junctions of semiconductors and insulators", "design": {"substrate": "SnWO4", "film": "CaNb2O4", "fit": 1}, "method": "One abrupt interface between two stoichiometric slabs in vacuum, at 0 K, with the film strained to the substrate. Indices are on the axes of each space group's standard setting. Each crystal was relaxed beforehand in r²SCAN+rVV10 in VASP. The learned potential PET-MAD ranked its faces and endings, and with D3 chose the arrangement, and but for magnetic metals and some other magnets set the film's thinning and inner displacements and each slab's far face, which DFT holds as they are. r²SCAN+rVV10 in our DFT code (PAW, 480 eV, dipole correction) relaxed up to 6 Å on each side of the interface, and the same atoms of each slab alone, for up to three pairs of endings. The values are those of the pair with the highest work of separation less the cost of its two cuts, which is the potential's less what the bare slabs gain in DFT. Band edges are those of the unstrained bulk crystals in HSE06, plus any spin–orbit shift from r²SCAN in VASP, lined up by the atoms' potentials in each slab's middle, and followed to the interface along any field there.", "check_against_measurements": {"summary": "The valence offsets were compared with published measurements on 103 pairs, whatever face was measured, and the conduction offsets on 40, many of them derived from measured gaps. They were 0.91 and 0.93 eV off (root mean square). Half of the valence offsets were within 0.38 eV, but 19 missed by over 1 eV, and the worst by 3.9 eV. Sorted afterwards, those with a face that is said to be made neutral by a partly filled plane, or with a warning of a field, did no better than predicting no change, and those with a gap of over 6 eV were about 1.2 eV off. The work and the dipole are unchecked. About a fifth of the library was added after this comparison: most of its magnets, ordered alloys and semimetals, every crystal of over 24 atoms, and those with Pr, Nd or a noble gas.", "properties": {"valence offset": {"bar": "missed, with a mean error in a change of 0.92 eV, against a bar of 0.35 and 1.76 for predicting no change", "least_change_taken_as_resolved": "0.95 eV"}, "conduction offset": {"bar": "missed, with a mean error in a change of 0.70 eV, against a bar of 0.35 and 1.42 for predicting no change", "least_change_taken_as_resolved": "0.95 eV"}}}, "warnings": ["Only those faces of CaNb₂O₄ that have small cells were tried, so it may have one of lower energy.", "Nothing tests how far the two crystals would react in time, or whether this interface could be grown. Other faces, endings or oxygen contents can give very different values."], "caution": "Some of these results are doubtful; see the notes after them.", "substrate": {"formula": "SnWO4", "space_group": "Pnna", "lattice_lengths_A": [5.564, 11.667, 4.98], "face": "(010)", "cells_in_the_ending": 1, "outer_planes_before_relaxing": "Sn, O₂ at 1.2 Å, O₂ at 2.4 Å, W₂ at 2.9 Å (the cut goes through a plane of Sn₂, and leaves it partly filled, with Sn)", "on_the_relaxed_bare_face": "each element's outermost atom lies at a depth of 0.0 Å for Sn, 0.8 Å for O and 2.5 Å for W", "hse06_gap_eV": 1.78, "r2scan_rvv10_gap_without_spin_orbit_coupling_eV": 1.25, "spin_orbit_coupling_included": true, "bare_ionisation_energy_eV": 5.54, "bare_electron_affinity_eV": 3.76}, "film": {"formula": "CaNb2O4", "space_group": "Pbcm", "lattice_lengths_A": [5.048, 11.88, 5.831], "face": "(010)", "cells_in_the_ending": 1, "outer_planes_before_relaxing": "Ca, O₄ at 1.6 Å, Nb₄ at 2.9 Å (the cut goes through a plane of Ca₂, and leaves it partly filled, with Ca)", "on_the_relaxed_bare_face": "each element's outermost atom lies at a depth of 0.0 Å for Ca, 1.4 Å for O and 2.7 Å for Nb", "note": "The lattice lengths are the unstrained crystal's, and the bare levels the strained film's.", "hse06_gap_eV": 2.09, "r2scan_rvv10_gap_without_spin_orbit_coupling_eV": 1.5, "spin_orbit_coupling_included": true, "bare_ionisation_energy_eV": 2.03, "bare_electron_affinity_eV": -0.06}, "fit": "1 cell of CaNb₂O₄(010) on 1 of SnWO₄(010), with [100] along [001], in 27.7 Å² and 104 atoms; the film is strained by −1.4% and −4.6% in the plane and +1.2% along its normal", "values": {"valence_offset_eV": 1.7, "conduction_offset_eV": 2.01, "work_of_separation_J_per_m2": 2.07, "shortest_distance_across_A": 2.21, "interface_dipole_eV": -1.8, "alignment": "staggered (type II), with the lower conduction edge in SnWO₄ and the higher valence edge in CaNb₂O₄"}, "standard_errors": {"work_of_separation_J_per_m2": 0.05, "valence_offset_eV": 0.2, "conduction_offset_eV": 0.2, "interface_dipole_eV": 0.21}, "definitions": {"valence_offset_eV": "The film's valence edge less the substrate's.", "conduction_offset_eV": "The film's conduction edge less the substrate's.", "work_of_separation_J_per_m2": "The energy to part the interface into two relaxed slabs, with the film still strained.", "shortest_distance_across_A": "The shortest distance between an atom of the substrate and one of the film.", "interface_dipole_eV": "How far joining raises the film's levels against the substrate's, from where a common vacuum level puts them.", "standard_errors": "Rough allowances for tied endings, a field in a slab, charge in r²SCAN's bands or a semimetal's gap on the k-mesh. They aren't statistical, and leave out the method's own error."}, "search": ["the learned potential PET-MAD, with D3's dispersion, relaxed 32 placings of 2 pairs of endings, and has a work of separation of 2.25 J/m² for this one", "SnWO₄ ends, before relaxing and in one cell of its face, in Sn, O₂ at 1.2 Å, O₂ at 2.4 Å, W₂ at 2.9 Å (the cut goes through a plane of Sn₂, and leaves it partly filled, with Sn)", "CaNb₂O₄ ends, before relaxing and in one cell of its face, in Ca, O₄ at 1.6 Å, Nb₄ at 2.9 Å (the cut goes through a plane of Ca₂, and leaves it partly filled, with Ca)"], "other_endings": ["in the same DFT with CaNb₂O₄ ending in Ca, O₄ at 1.7 Å, Nb₄ at 3.0 Å (the cut goes through a plane of Ca₂, and leaves it partly filled, with Ca), which ranks 0.02 J/m² behind: valence offset +1.74 eV, conduction offset +2.05 eV, dipole −1.68 eV and work of separation 2.16 J/m², with a bare ionisation energy of 2.12 eV for CaNb₂O₄ and O–Sn nearest across (its joined cell's furthest atom, of Sn, moved 0.36 Å; less sure, for charge in r²SCAN's own bands and states deep in a bare slab's gap)", "another pair of endings ties with the first, in this ranking or in the potential's alone, so its values could have come first"], "bonding": "shortest distance across 2.21 Å (O–Sn, the film's atom first); contacts within 1.17 times their covalent radii and 0.7 Å of both atoms' shortest: O–Sn 3.6 per nm² at 2.21 Å, Ca–O 10.8 per nm² at 2.30–2.47 Å", "structure": {"cell_A": [[4.98, 0.0, 0.0], [0.0, 5.564, 0.0], [0.0, 0.0, 60.48]], "symbols": "Sn O O O O W W O O O O Sn Sn O O O O W W O O O O Sn Sn O O O O W W O O O O Sn Sn O O O O W W O O O O Sn Ca O O O O Nb Nb Nb Nb O O O O Ca Ca O O O O Nb Nb Nb Nb O O O O Ca Ca O O O O Nb Nb Nb Nb O O O O Ca Ca O O O O Nb Nb Nb Nb O O O O Ca", "substrate_atoms": 48, "positions_from_the_learned_potential_A": [[3.76, 3.9, 6.89], [0.46, 4.72, 7.79], [4.38, 2.09, 7.74], [2.32, 0.75, 8.87], [2.75, 3.66, 8.83], [3.7, 1.72, 9.41], [1.23, 4.56, 9.45], [4.81, 0.43, 9.98], [0.26, 3.18, 10.01], [1.99, 5.02, 11.14], [2.98, 2.25, 11.08], [3.59, 4.17, 12.31], [1.39, 1.39, 12.31], [2.98, 0.55, 13.52], [2.0, 3.33, 13.52], [4.98, 4.86, 14.67], [0.0, 2.08, 14.67], [1.24, 3.68, 15.22], [3.73, 0.89, 15.22], [2.49, 4.86, 15.78], [2.49, 2.08, 15.78], [4.49, 0.55, 16.92], [0.49, 3.33, 16.92], [3.88, 4.17, 18.14], [1.1, 1.39, 18.14], [0.49, 5.01, 19.36], [4.49, 2.23, 19.36], [2.49, 0.7, 20.5], [2.49, 3.48, 20.5], [3.73, 1.89, 21.06], [1.24, 4.67, 21.06], [0.0, 0.7, 21.61], [4.98, 3.48, 21.61], [2.0, 5.01, 22.76], [2.98, 2.23, 22.76], [3.59, 4.17, 23.97], [1.39, 1.39, 23.97], [2.99, 0.58, 25.24], [1.98, 3.42, 25.25], [0.15, 5.1, 26.49], [4.85, 2.31, 26.43], [1.28, 3.74, 26.94], [3.75, 0.96, 26.89], [2.64, 4.82, 27.57], [2.35, 2.06, 27.43], [4.35, 0.8, 28.7], [0.6, 3.43, 28.72], [1.22, 1.5, 29.47], [1.88, 1.73, 53.59], [2.73, 3.14, 52.18], [2.73, 0.33, 52.18], [0.22, 1.73, 52.19], [0.25, 4.51, 52.12], [3.57, 1.73, 50.88], [1.07, 0.33, 50.85], [1.07, 3.13, 50.85], [3.58, 4.51, 50.87], [0.24, 1.73, 49.55], [0.21, 4.51, 49.54], [2.75, 3.12, 49.51], [2.75, 0.35, 49.51], [1.78, 4.51, 47.9], [3.75, 1.73, 47.84], [2.8, 3.14, 46.22], [2.8, 0.32, 46.22], [0.32, 1.73, 46.19], [0.33, 4.51, 46.15], [1.97, 1.73, 44.9], [4.46, 0.34, 44.86], [4.46, 3.12, 44.86], [1.97, 4.51, 44.83], [0.33, 1.73, 43.57], [0.32, 4.52, 43.54], [2.8, 3.1, 43.5], [2.8, 0.36, 43.51], [3.75, 4.51, 41.89], [1.78, 1.73, 41.82], [2.73, 3.14, 40.21], [2.73, 0.32, 40.21], [0.23, 1.73, 40.18], [0.22, 4.51, 40.14], [3.56, 1.73, 38.89], [1.06, 0.34, 38.85], [1.06, 3.12, 38.85], [3.56, 4.51, 38.81], [0.22, 1.73, 37.56], [0.23, 4.51, 37.53], [2.73, 3.1, 37.49], [2.72, 0.36, 37.49], [1.78, 4.51, 35.88], [3.75, 1.73, 35.81], [2.78, 3.14, 34.21], [2.78, 0.33, 34.21], [0.32, 1.74, 34.18], [0.3, 4.52, 34.16], [1.95, 1.73, 32.87], [4.45, 0.34, 32.87], [4.44, 3.13, 32.86], [1.94, 4.51, 32.83], [0.3, 1.75, 31.58], [0.28, 4.53, 31.55], [2.8, 3.12, 31.55], [2.82, 0.33, 31.59], [3.69, 4.43, 29.76]], "relaxed_positions_A": [[3.76, 3.9, 6.89], [0.46, 4.72, 7.79], [4.38, 2.09, 7.74], [2.32, 0.75, 8.87], [2.75, 3.66, 8.83], [3.7, 1.72, 9.41], [1.23, 4.56, 9.45], [4.81, 0.43, 9.98], [0.26, 3.18, 10.01], [1.99, 5.02, 11.14], [2.98, 2.25, 11.08], [3.59, 4.17, 12.31], [1.39, 1.39, 12.31], [2.98, 0.55, 13.52], [2.0, 3.33, 13.52], [4.98, 4.86, 14.67], [0.0, 2.08, 14.67], [1.24, 3.68, 15.22], [3.73, 0.89, 15.22], [2.49, 4.86, 15.78], [2.49, 2.08, 15.78], [4.49, 0.55, 16.92], [0.49, 3.33, 16.92], [3.88, 4.17, 18.14], [1.1, 1.39, 18.14], [0.49, 5.01, 19.36], [4.49, 2.23, 19.36], [2.49, 0.7, 20.5], [2.49, 3.48, 20.5], [3.73, 1.89, 21.06], [1.24, 4.67, 21.06], [0.0, 0.7, 21.61], [4.98, 3.48, 21.61], [2.0, 5.01, 22.76], [2.98, 2.23, 22.76], [3.59, 4.17, 23.97], [1.39, 1.39, 23.97], [2.98, 0.54, 25.17], [1.98, 3.36, 25.16], [0.12, 5.01, 26.4], [4.91, 2.22, 26.37], [1.28, 3.64, 26.89], [3.77, 0.86, 26.86], [2.58, 4.85, 27.5], [2.46, 2.09, 27.39], [4.37, 0.71, 28.65], [0.6, 3.36, 28.66], [1.21, 1.44, 29.45], [1.84, 1.64, 53.48], [2.69, 3.05, 52.08], [2.69, 0.23, 52.08], [0.19, 1.64, 52.09], [0.22, 4.42, 52.02], [3.54, 1.64, 50.78], [1.03, 0.24, 50.74], [1.03, 3.04, 50.74], [3.55, 4.42, 50.77], [0.21, 1.64, 49.45], [0.17, 4.42, 49.44], [2.71, 3.03, 49.41], [2.71, 0.26, 49.41], [1.74, 4.42, 47.8], [3.71, 1.64, 47.73], [2.76, 3.05, 46.12], [2.76, 0.23, 46.12], [0.28, 1.64, 46.08], [0.29, 4.42, 46.05], [1.93, 1.64, 44.8], [4.43, 0.25, 44.76], [4.43, 3.03, 44.76], [1.93, 4.42, 44.72], [0.29, 1.64, 43.47], [0.28, 4.42, 43.43], [2.76, 3.01, 43.4], [2.76, 0.27, 43.4], [3.71, 4.42, 41.79], [1.74, 1.64, 41.72], [2.69, 3.05, 40.1], [2.69, 0.23, 40.1], [0.19, 1.64, 40.07], [0.18, 4.42, 40.04], [3.52, 1.64, 38.78], [1.02, 0.25, 38.75], [1.02, 3.03, 38.75], [3.52, 4.42, 38.71], [0.18, 1.64, 37.46], [0.19, 4.42, 37.42], [2.69, 3.01, 37.39], [2.69, 0.27, 37.39], [1.74, 4.42, 35.77], [3.71, 1.64, 35.71], [2.75, 3.05, 34.11], [2.75, 0.23, 34.11], [0.28, 1.65, 34.07], [0.28, 4.42, 34.05], [1.93, 1.64, 32.77], [4.42, 0.25, 32.76], [4.42, 3.04, 32.75], [1.92, 4.42, 32.72], [0.28, 1.65, 31.45], [0.24, 4.43, 31.45], [2.76, 3.03, 31.43], [2.78, 0.23, 31.47], [3.64, 4.34, 29.67]], "largest_force_eV_per_A": 0.088}, "notes_on_the_results": {"warnings": ["SnWO₄'s bare levels, and so the dipole, are those of its partly filled plane, and may be far from a real surface's. So may the line-up, where the crystals hardly bond.", "In the slab of CaNb₂O₄, the elements' potentials have shifted from the bulk's by amounts that differ by 0.30 eV, and their mean places its edges.", "Alone, the slab of CaNb₂O₄ has states deep in its gap, as a face that isn't fully reconstructed does. Its bare levels, the dipole and the work may therefore be far from a real surface's, and so may the line-up where the crystals hardly bond.", "In r²SCAN's narrower gaps the two crystals' bands overlap, so charge that passes between them may make the offsets too small."]}, "run_times": ["structure search with the learned potential PET-MAD and D3 (104 atoms): 275 s on 16 vCPUs (AMD EPYC).", "r²SCAN+rVV10 potentials and edges of a bulk crystal in our DFT code, 2 runs (24 to 28 atoms): 9 to 12 s each on 16 vCPUs (AMD EPYC, Intel Xeon).", "HSE06 band edges of a bulk crystal in our DFT code, 2 runs (24 to 28 atoms): 9 to 11 s each on 60 vCPUs (AMD EPYC).", "r²SCAN+rVV10 relaxation of a slab in our DFT code, 4 runs (56 to 104 atoms): 263 to 3,859 s each on 16 vCPUs (AMD EPYC, Intel Xeon).", "r²SCAN+rVV10 single point of a slab in our DFT code, 4 runs (56 to 104 atoms): 66 to 703 s each on 16 vCPUs (AMD EPYC, Intel Xeon).", "r²SCAN+rVV10 relaxation of a slab in our DFT code (48 atoms): 61 s on 16 vCPUs (Intel Xeon).", "r²SCAN+rVV10 single point of a slab in our DFT code (48 atoms): 28 s on 16 vCPUs (AMD EPYC)."]}